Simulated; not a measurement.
{"series": "Adsorption of InMe3 on β-Si₃N₄(0001)", "what_changes": "how the surface is ended", "about": "These values are gathered from the members' own records, and the series may have further members that aren't given here. A pair of members is compared in the methods that have both. The methods disagree on it if two put it in opposite orders, each by more than any stated margin, and it's otherwise too close to tell if one is within that margin. Signs are counted likewise. A percentage is null where the mean size is within the margin. Agreement between methods doesn't show that they're right.", "quantities": [{"quantity": "adsorption energy, in eV", "methods_and_checks": ["Plane-wave PAW DFT, with one adsorbate in a periodic slab's cell. A learned potential proposed the poses, r²SCAN+rVV10 relaxed the best, and the other functionals took its lowest structure, which they relaxed again on metals and left as it was elsewhere, so another form may be lower in them. Each value is for the lowest structure found in which the adsorbate stays whole, counted from the clean slab and the free adsorbate, and is negative for binding. A member that reacted in every start, or in effect in its lowest structure, is missing. Reactions weren't searched for and no barrier was calculated, so a member with no remark on a lower product may be only metastable too. Members can also differ in their cell, as each one's coverage shows, and unlike surfaces in their slab's thickness and in how fully they're ended."], "members": [{"member": "β-Si₃N₄(0001) with 6.0 Cl and 6.0 NH per nm²", "note": "0.7 per nm²; no bond to the surface; the search also met a lower product of a reaction, at -1.33 eV in r²SCAN+rVV10; its class is unchecked against measurements", "r²SCAN+rVV10": -0.45, "rev-vdW-DF2": -0.37, "RPBE-D3": -0.44, "HSE06-D3": -0.52, "ωB97M-V": -0.49}, {"member": "β-Si₃N₄(0001) with 6.0 F and 6.0 NH per nm²", "note": "0.7 per nm²; In partly bonded to the surface's F at 2.49 Å; its class is unchecked against measurements", "r²SCAN+rVV10": -0.59, "rev-vdW-DF2": -0.45, "RPBE-D3": -0.47, "HSE06-D3": -0.64, "ωB97M-V": -0.6}, {"member": "β-Si₃N₄(0001) with 6.0 Si–H and 6.0 NH per nm²", "note": "0.7 per nm²; In partly bonded to the surface's N at 2.65 Å; its class is unchecked against measurements", "r²SCAN+rVV10": -0.85, "rev-vdW-DF2": -0.71, "RPBE-D3": -0.72, "HSE06-D3": -0.93, "ωB97M-V": -0.92}, {"member": "β-Si₃N₄(0001) with 6.0 NH₂ and 6.0 NH per nm²", "note": "0.7 per nm²; In bonded to the surface's N at 2.37 Å; its class is unchecked against measurements", "r²SCAN+rVV10": -1.08, "rev-vdW-DF2": -0.88, "RPBE-D3": -0.97, "HSE06-D3": -1.15, "ωB97M-V": -1.08}, {"member": "β-Si₃N₄(0001) with 6.0 OH and 6.0 NH per nm²", "note": "0.7 per nm²; In bonded to the surface's O at 2.40 Å; counted from a metastable form of the clean slab; its class is unchecked against measurements", "r²SCAN+rVV10": -0.81, "rev-vdW-DF2": -0.63, "RPBE-D3": -0.61, "HSE06-D3": -0.85, "ωB97M-V": -0.83}], "agreement": {"margin": 0.05, "all methods": {"on_each_member's_sign": {"agree": 5, "disagree": 0}, "on_each_pair's_order": {"agree": 8, "disagree": 0, "too_close_to_tell": 2}}, "rev-vdW-DF2 against r²SCAN+rVV10": {"on_each_member's_sign": {"agree": 5, "disagree": 0}, "on_each_pair's_order": {"agree": 9, "disagree": 0, "too_close_to_tell": 1}, "mean_difference": 0.148, "mean_absolute_difference_as_percent_of_the_mean_size": 19.6, "mean_absolute_difference_in_changes_between_members_as_percent_of_their_mean_size": 18.4}, "RPBE-D3 against r²SCAN+rVV10": {"on_each_member's_sign": {"agree": 5, "disagree": 0}, "on_each_pair's_order": {"agree": 8, "disagree": 0, "too_close_to_tell": 2}, "mean_difference": 0.114, "mean_absolute_difference_as_percent_of_the_mean_size": 15.1, "mean_absolute_difference_in_changes_between_members_as_percent_of_their_mean_size": 26.3}, "HSE06-D3 against r²SCAN+rVV10": {"on_each_member's_sign": {"agree": 5, "disagree": 0}, "on_each_pair's_order": {"agree": 9, "disagree": 0, "too_close_to_tell": 1}, "mean_difference": -0.062, "mean_absolute_difference_as_percent_of_the_mean_size": 8.2, "mean_absolute_difference_in_changes_between_members_as_percent_of_their_mean_size": 6.6}, "ωB97M-V against r²SCAN+rVV10": {"on_each_member's_sign": {"agree": 5, "disagree": 0}, "on_each_pair's_order": {"agree": 9, "disagree": 0, "too_close_to_tell": 1}, "mean_difference": -0.028, "mean_absolute_difference_as_percent_of_the_mean_size": 3.7, "mean_absolute_difference_in_changes_between_members_as_percent_of_their_mean_size": 11.2}}}]}